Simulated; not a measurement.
{"subject": "Diffusion of N as an interstitial along the Σ5 (310)[001] symmetric tilt boundary of IrAl (CsCl type)", "series": ["Interstitials diffusing along the Σ5 (310)[001] symmetric tilt boundary of IrAl (CsCl type), in which the moving element changes", "Diffusion of N as an interstitial along grain boundaries of IrAl (CsCl type), in which the boundary changes"], "method": "Plane-wave PAW r²SCAN, at a cutoff of 570 eV, with no spin–orbit coupling, zero-point energy, tunnelling or entropy. The periodic cell has 156 sites and one defect, 9.0 Å from its images. Its size is fixed, as are the atoms at its second boundary, 12.8 Å away. The perfect crystal's cell has 128 sites, and meshes that are about as dense. The perfect crystal's lowest form was also relaxed in r²SCAN in a cell of 432 sites. That changes its lowest energy by -0.23 eV in r²SCAN, and the segregation energies count from there. PBEsol and RPBE take r²SCAN's change. The perfect crystal's barriers are still the smaller cell's. A learned potential proposed the defect's forms and the hops between them, some of several atoms at once, within about 4.5 Å of the boundary. An optimiser of ours then relaxed on r²SCAN's forces the forms that might be lowest, and the forms and saddles of the lowest routes, aiming at 0.03 eV/Å, on 4 k-points and with a Gaussian smearing of 0.25 eV. Those runs had no spin. Hops in which atoms pass from site to site in a ring round the cell, or that take an antisite about half its width from the rest of the defect, were left out. Each relaxed hop was traced from end to end, in steps that move no atom by more than about 1 Å, so a short one may have no points but its ends and its top. No frequencies were calculated. Each energy is a single point on 26 k-points, with a search for lower electronic states, extrapolated from a smearing of 0.15 eV. There the program solves a few k-points and interpolates to the rest, and the search's trials take a coarser mesh. The other methods are such single points on r²SCAN's deciding structures, on 26 k-points, scaled to their own volume of IrAl: PBEsol (480 eV, lengths × 0.9984) and RPBE (480 eV, lengths × 1.0128). Lengths, charges and moments are r²SCAN's. A route is a chain of hops that carries N on without end, at least partly along the named direction, and its migration barrier is its highest point over that defect's lowest form. Each migration barrier counts from the lowest state in its own cell, so where the boundary binds the mover it can have a higher one than the crystal and still carry more.", "known_errors": "In random cases without a gap, a second search, twice as hard and on another potential, changed the easiest direction's value by 0.03 eV on average (2% of the mean value), and by over 0.1 eV in 4 of 32, and the other direction's by 0.02 eV on average (1% of the mean value), and by over 0.1 eV in 3 of 32. In tests, mostly of metals' grain boundaries, a new search in a cell of about twice the area changed the easiest direction's value by 0.15 eV on average (8% of the mean value), and by over 0.1 eV in 7 of 12, and the other direction's by 0.13 eV on average (6% of the mean value), and by over 0.1 eV in 3 of 11. One ordered boundary or interface at 0 K isn't a real one, which is more disordered and has many routes. Perfect IrAl is barely stable against vacancies, and in r²SCAN slightly unstable. ", "lab_check": "Too few measurements could be compared to pass or fail our migration barriers in conducting compounds. The mean error of r²SCAN was 1.56 eV for 3 loosely measured activation energies of guests in films of TiN (205% of their size, with all of ours too high). Such measurements disagree widely, and a film may have open gaps between its grains.", "clean_boundary": {"method": "r²SCAN", "crystal": "CsCl type", "sigma": 5, "disorientation_deg": 36.87, "energy_J_m2": 1.369, "excess_volume_A": 0.5, "work_of_separation_J_m2": 3.67, "roomiest_hole_radius_A": 2.25, "roomiest_hole_radius_in_the_bulk_A": 1.67, "repeat_in_coincidence_cells": 1, "found_by": "A search of 1,011 trials on interatomic potentials, ranked by the learned PET-MAD, varied the grains' slide, the boundary's number of atoms and its repeat, at the crystal's composition. r²SCAN relaxed the lowest candidates, and this is the lowest of those that ended soundly, or the simplest that ties with it."}, "in_the_perfect_crystal": [{"defect": "N as an interstitial", "searched": {"PET-MAD": {"starts": 23, "forms": 3, "paths": 97}, "r²SCAN": {"forms": 1, "paths": 4, "further_tops_looked_at": 15}}, "forms": [{"form": "A", "N": {"neighbours_A": {"Al": [1.83, 1.83], "Ir": [1.96, 1.96]}, "next_atom_beyond_those_A": 2.52, "Voronoi_volume_A3": 8.7, "Bader_charge_e": -1.81}, "over_the_lowest_form_eV": {"r²SCAN": 0.0}}], "main_hops": [{"hop": 1, "between_forms": ["A", "A"], "atoms_that_move_A": [["N", 3.25]], "N_at_the_top": {"neighbours_A": {"Al": [1.79, 1.79], "Ir": [2.03, 2.22, 2.26]}, "next_atom_beyond_those_A": 2.7, "Voronoi_volume_A3": 9.2, "Bader_charge_e": -1.75}, "top_over_its_two_ends_eV": {"r²SCAN": [0.48, 0.48]}, "top_over_the_lowest_form_eV": {"r²SCAN": 0.48}}], "lowest_route_in_any_direction": {"hops_in_a_repeat": 2, "repeat_A": 5.99, "highest_hop": 1, "migration_barrier_eV": {"r²SCAN": 0.48, "PBEsol": 0.49, "RPBE": 0.44}}}], "at_the_boundary": [{"defect": "N as an interstitial", "searched": {"PET-MAD": {"starts": 114, "forms": 32, "paths": 92}, "r²SCAN": {"forms": 8, "paths": 10, "further_tops_looked_at": 3}}, "forms": [{"form": "A", "N": {"height_A": 0.67, "neighbours_A": {"Al": [1.83, 1.84, 2.18], "Ir": [2.16, 2.16]}, "next_atom_beyond_those_A": 3.27, "Voronoi_volume_A3": 10.8, "Bader_charge_e": -1.89}, "over_the_lowest_form_eV": {"r²SCAN": 0.0}}, {"form": "B", "N": {"height_A": 0.0, "neighbours_A": {"Al": [1.93, 1.93, 1.93, 1.93], "Ir": [2.13]}, "next_atom_beyond_those_A": 3.01, "Voronoi_volume_A3": 9.5}, "over_the_lowest_form_eV": {"r²SCAN": 0.07}}, {"form": "C", "N": {"height_A": 0.0, "neighbours_A": {"Al": [1.85, 1.98, 1.99], "Ir": [2.31, 2.31]}, "next_atom_beyond_those_A": 2.82, "Voronoi_volume_A3": 10.6, "Bader_charge_e": -1.95}, "over_the_lowest_form_eV": {"r²SCAN": 0.45}}, {"form": "D", "N": {"height_A": 0.0, "neighbours_A": {"Al": [2.1, 2.11, 2.11, 2.11]}, "next_atom_beyond_those_A": 2.39, "Voronoi_volume_A3": 10.2}, "over_the_lowest_form_eV": {"r²SCAN": 0.48}}, {"form": "E", "N": {"height_A": 1.46, "neighbours_A": {"Al": [1.84, 1.84], "Ir": [2.03, 2.27, 2.3]}, "next_atom_beyond_those_A": 2.9, "Voronoi_volume_A3": 10.2, "Bader_charge_e": -1.7}, "over_the_lowest_form_eV": {"r²SCAN": 0.82}}, {"form": "F", "N": {"height_A": 0.01, "neighbours_A": {"Al": [1.84, 1.84], "Ir": [2.1, 2.1]}, "next_atom_beyond_those_A": 2.55, "Voronoi_volume_A3": 10.1, "Bader_charge_e": -1.73}, "over_the_lowest_form_eV": {"r²SCAN": 0.97}}, {"form": "G", "N": {"height_A": 0.0, "neighbours_A": {"Al": [1.83], "Ir": [2.09, 2.09, 2.09, 2.09]}, "next_atom_beyond_those_A": 3.16, "Voronoi_volume_A3": 10.3, "Bader_charge_e": -1.31}, "over_the_lowest_form_eV": {"r²SCAN": 1.17}}, {"form": "H", "N": {"height_A": 0.0, "neighbours_A": {"Ir": [1.98, 1.98, 1.98], "Al": [2.53, 2.53, 2.54, 2.54]}, "next_atom_beyond_those_A": 3.42, "Voronoi_volume_A3": 11.5, "Bader_charge_e": -1.09, "moment_muB": 0.47}, "over_the_lowest_form_eV": {"r²SCAN": 1.54}}], "main_hops": [{"hop": 1, "between_forms": ["C", "A"], "atoms_that_move_A": [["N", 0.98]], "N_at_the_top": {"height_A": 0.24, "neighbours_A": {"Al": [1.83, 1.9, 1.99], "Ir": [2.2]}, "next_atom_beyond_those_A": 2.65, "Voronoi_volume_A3": 11.0, "Bader_charge_e": -1.95}, "top_over_its_two_ends_eV": {"r²SCAN": [0.08, 0.53]}, "top_over_the_lowest_form_eV": {"r²SCAN": 0.53}}, {"hop": 2, "between_forms": ["C", "D"], "atoms_that_move_A": [["N", 1.0]], "N_at_the_top": {"height_A": 0.0, "neighbours_A": {"Al": [2.07, 2.07, 2.12, 2.46, 2.47, 2.62], "Ir": [2.31, 2.32]}, "next_atom_beyond_those_A": 3.2, "Voronoi_volume_A3": 10.1, "Bader_charge_e": -2.01}, "top_over_its_two_ends_eV": {"r²SCAN": [0.16, 0.13]}, "top_over_the_lowest_form_eV": {"r²SCAN": 0.61}}, {"hop": 3, "between_forms": ["H", "E"], "atoms_that_move_A": [["N", 1.69]], "N_at_the_top": {"height_A": 0.54, "neighbours_A": {"Al": [1.98, 1.98], "Ir": [1.99, 2.06, 2.2]}, "next_atom_beyond_those_A": 3.03, "Voronoi_volume_A3": 10.7, "Bader_charge_e": -1.62}, "top_over_its_two_ends_eV": {"r²SCAN": [0.09, 0.82]}, "top_over_the_lowest_form_eV": {"r²SCAN": 1.63}}, {"hop": 4, "between_forms": ["B", "E"], "atoms_that_move_A": [["N", 2.8]], "N_at_the_top": {"height_A": 1.45, "neighbours_A": {"Al": [1.98, 1.98, 2.08, 2.09], "Ir": [2.03, 2.05]}, "next_atom_beyond_those_A": 3.32, "Voronoi_volume_A3": 8.5}, "top_over_its_two_ends_eV": {"r²SCAN": [1.71, 0.96]}, "top_over_the_lowest_form_eV": {"r²SCAN": 1.77}}, {"hop": 5, "between_forms": ["G", "F"], "atoms_that_move_A": [["N", 1.82]], "N_at_the_top": {"height_A": 0.0, "neighbours_A": {"Al": [1.8], "Ir": [1.9, 1.9]}, "next_atom_beyond_those_A": 2.45, "Voronoi_volume_A3": 10.8, "Bader_charge_e": -1.33}, "top_over_its_two_ends_eV": {"r²SCAN": [1.03, 1.22]}, "top_over_the_lowest_form_eV": {"r²SCAN": 2.2}}, {"hop": 6, "between_forms": ["G", "H"], "atoms_that_move_A": [["N", 2.42]], "N_at_the_top": {"height_A": 0.23, "neighbours_A": {"Al": [2.05, 2.41], "Ir": [2.06, 2.06, 2.14, 2.14]}, "next_atom_beyond_those_A": 2.87, "Voronoi_volume_A3": 10.1, "Bader_charge_e": -1.33}, "top_over_its_two_ends_eV": {"r²SCAN": [2.14, 1.77]}, "top_over_the_lowest_form_eV": {"r²SCAN": 3.31}}], "lowest_route_along_[001]": {"hops_in_a_repeat": 4, "repeat_A": {"[001]": 2.99, "[1-30]": 0.0}, "highest_hop": 2, "migration_barrier_eV": {"r²SCAN": 0.61, "PBEsol": 0.44, "RPBE": 0.54}}, "lowest_route_along_[1-30]": {"hops_in_a_repeat": 6, "repeat_A": {"[001]": 2.99, "[1-30]": 9.47}, "highest_hop": 6, "migration_barrier_eV": {"r²SCAN": 3.31, "PBEsol": 2.89, "RPBE": 2.9}}}], "result": {"in the perfect crystal": {"migration_barrier_eV": {"r²SCAN": 0.48, "PBEsol": 0.49, "RPBE": 0.44}}, "along [001]": {"migration_barrier_eV": {"r²SCAN": 0.61, "PBEsol": 0.44, "RPBE": 0.54}}, "along [1-30]": {"migration_barrier_eV": {"r²SCAN": 3.31, "PBEsol": 2.89, "RPBE": 2.9}}, "segregation_energy_eV_negative_if_bound": {"r²SCAN": -2.74, "PBEsol": -2.49, "RPBE": -2.31}, "easiest_top_over_the_lowest_state_in_the_perfect_crystal_eV": {"r²SCAN": -2.13, "PBEsol": -2.04, "RPBE": -1.77}, "easiest_direction_less_the_perfect_crystal_eV": {"r²SCAN": 0.13, "PBEsol": -0.05, "RPBE": 0.1}, "agreement": "In r²SCAN and RPBE the migration barrier is higher along the boundary. In PBEsol the difference is within 0.05 eV of zero. They span 0.18 eV, or 138% of the largest.", "with_the_segregation_energy_counted": {"about": "That difference plus the segregation energy is the change in the activation energy of the flux that this defect carries, while it's dilute and in equilibrium with the perfect crystal. A strongly bound one soon fills its sites, and then gains less. Another defect may carry more.", "easiest_direction_less_the_perfect_crystal_eV": {"r²SCAN": -2.61, "PBEsol": -2.54, "RPBE": -2.21}, "agreement": "The methods agree on the sign. In r²SCAN, PBEsol and RPBE that flux has a lower activation energy along the boundary. They span 0.40 eV, or 15% of the largest."}, "log10_rates": {"about": "The common logarithm of (kT/h) exp(−E/kT), per second, with that migration barrier as E. The prefactor is assumed, and entropies and correlation are left out, so it may be off by a few powers of ten. It's for a defect that is already there.", "at_100_C": {"easiest direction": {"r²SCAN": 4.7, "PBEsol": 6.9, "RPBE": 5.6, "spread": 2.2}, "perfect crystal": {"r²SCAN": 6.4, "PBEsol": 6.3, "RPBE": 6.9, "spread": 0.6}}, "at_400_C": {"easiest direction": {"r²SCAN": 8.6, "PBEsol": 9.9, "RPBE": 9.1, "spread": 1.3}, "perfect crystal": {"r²SCAN": 9.6, "PBEsol": 9.5, "RPBE": 9.9, "spread": 0.4}}}}, "structures": {"of": "N as an interstitial, at the boundary, relaxed in r²SCAN", "cell_A": [[8.9808, 0.0, 0.0], [0.0, 9.4666, 0.0], [0.0, 0.0, 25.6128]], "boundary_at_z_A": 12.81, "symbols": "Al Ir Ir Al Al Al Al Ir Al Ir Ir Al Al Al Al Ir Al Ir Ir Al Al Al Al Ir Ir Ir Al Al Ir Al Ir Ir Al Al Ir Ir Al Ir Al Al Ir Ir Al Al Ir Al Ir Ir Al Al Ir Ir Al Al Ir Al Ir Ir Al Al Ir Ir Al Ir Al Al Ir Ir Ir Ir Al Al Ir Al Ir Ir Al Al Ir Ir Al Ir Al Al Ir Ir Al Al Ir Al Ir Ir Al Al Ir Ir Al Al Ir Al Ir Ir Al Al Ir Ir Al Ir Al Al Ir Ir Ir Ir Al Al Ir Al Ir Ir Al Al Ir Ir Al Ir Al Al Ir Ir Al Al Ir Al Ir Ir Al Al Ir Ir Al Al Ir Al Ir Ir Al Al Ir Ir Al Ir Al Al Ir Ir N", "lowest_form_A": [[1.5, 4.19, 0.0], [0.0, 9.08, 0.0], [0.0, 6.04, 1.29], [1.5, 1.36, 1.3], [1.5, 7.98, 1.96], [1.5, 7.98, 23.66], [1.5, 1.36, 24.31], [0.0, 6.04, 24.32], [4.49, 4.19, 0.0], [2.99, 9.08, 0.0], [2.99, 6.04, 1.29], [4.49, 1.36, 1.3], [4.49, 7.98, 1.96], [4.49, 7.98, 23.66], [4.49, 1.36, 24.31], [2.99, 6.04, 24.32], [7.48, 4.19, 0.0], [5.99, 9.08, 0.0], [5.99, 6.04, 1.29], [7.48, 1.36, 1.3], [7.48, 7.98, 1.96], [7.48, 7.98, 23.66], [7.48, 1.36, 24.31], [5.99, 6.04, 24.32], [0.0, 3.27, 2.1], [0.0, 0.41, 3.08], [1.5, 5.19, 3.09], [1.5, 2.38, 4.0], [0.0, 7.11, 4.04], [1.5, 8.98, 4.97], [0.0, 4.27, 5.01], [-0.0, 1.44, 5.9], [1.5, 6.18, 5.92], [1.5, 3.34, 6.9], [-0.01, 8.09, 6.87], [-0.02, 5.26, 7.82], [1.5, 0.55, 7.8], [-0.01, 2.41, 8.75], [1.5, 7.18, 8.75], [1.5, 4.28, 9.71], [-0.01, 9.12, 9.68], [0.04, 6.24, 10.62], [1.5, 1.56, 10.84], [1.5, 8.4, 11.48], [-0.0, 3.46, 11.53], [1.5, 5.09, 13.03], [-0.02, 0.45, 12.87], [-0.02, 3.36, 14.13], [1.5, 7.9, 13.95], [1.5, 1.43, 14.79], [-0.04, 6.14, 14.97], [0.02, 9.01, 15.88], [1.5, 4.24, 15.91], [1.5, 7.06, 16.81], [0.0, 2.33, 16.88], [1.5, 0.46, 17.79], [0.0, 5.18, 17.83], [0.0, 8.02, 18.72], [1.5, 3.27, 18.74], [1.5, 6.13, 19.71], [0.0, 1.38, 19.72], [0.0, 4.22, 20.63], [1.5, 8.94, 20.64], [0.0, 7.07, 21.57], [1.5, 2.34, 21.62], [1.5, 5.17, 22.54], [0.0, 0.38, 22.54], [0.0, 3.25, 23.52], [3.0, 3.27, 2.1], [2.99, 0.41, 3.08], [4.49, 5.19, 3.08], [4.49, 2.38, 3.99], [2.99, 7.11, 4.04], [4.49, 8.98, 4.97], [2.99, 4.27, 5.01], [3.0, 1.44, 5.9], [4.49, 6.18, 5.91], [4.49, 3.34, 6.89], [3.0, 8.09, 6.87], [3.01, 5.26, 7.82], [4.5, 0.55, 7.8], [3.0, 2.41, 8.75], [4.5, 7.15, 8.8], [4.5, 4.33, 9.73], [3.0, 9.12, 9.68], [2.96, 6.24, 10.62], [4.49, 1.51, 10.88], [4.49, 8.17, 11.49], [3.0, 3.46, 11.52], [4.51, 5.25, 12.84], [3.02, 0.45, 12.87], [3.02, 3.36, 14.13], [4.48, 8.06, 14.09], [4.5, 1.44, 14.82], [3.04, 6.14, 14.97], [2.98, 9.01, 15.88], [4.51, 4.24, 15.92], [4.5, 7.07, 16.83], [2.99, 2.33, 16.88], [4.48, 0.46, 17.79], [3.0, 5.18, 17.83], [2.99, 8.02, 18.72], [4.49, 3.27, 18.74], [4.49, 6.13, 19.71], [2.99, 1.38, 19.72], [2.99, 4.22, 20.63], [4.49, 8.94, 20.63], [2.99, 7.07, 21.57], [4.49, 2.34, 21.62], [4.49, 5.17, 22.54], [2.99, 0.38, 22.54], [2.99, 3.25, 23.52], [5.99, 3.27, 2.09], [5.99, 0.41, 3.08], [7.48, 5.19, 3.08], [7.48, 2.38, 3.99], [5.99, 7.11, 4.04], [7.48, 8.98, 4.97], [5.99, 4.26, 4.99], [5.99, 1.44, 5.89], [7.48, 6.18, 5.91], [7.48, 3.34, 6.89], [5.99, 8.09, 6.88], [5.99, 5.25, 7.81], [7.47, 0.55, 7.8], [5.99, 2.42, 8.76], [7.47, 7.15, 8.8], [7.48, 4.33, 9.73], [5.99, 9.11, 9.71], [5.98, 6.25, 10.74], [7.48, 1.51, 10.88], [7.49, 8.17, 11.49], [5.99, 3.45, 11.52], [7.47, 5.25, 12.84], [5.99, 0.4, 12.86], [5.99, 3.37, 14.12], [7.5, 8.06, 14.09], [7.48, 1.44, 14.82], [5.99, 6.16, 14.92], [5.99, 9.02, 15.89], [7.47, 4.24, 15.92], [7.48, 7.07, 16.83], [5.99, 2.33, 16.88], [7.5, 0.46, 17.79], [5.99, 5.19, 17.82], [5.99, 8.03, 18.72], [7.49, 3.27, 18.74], [7.48, 6.13, 19.71], [5.99, 1.38, 19.72], [5.99, 4.22, 20.63], [7.48, 8.94, 20.63], [5.99, 7.07, 21.57], [7.48, 2.34, 21.62], [7.48, 5.17, 22.54], [5.99, 0.38, 22.53], [5.99, 3.25, 23.52], [1.5, 6.7, 12.13]], "top_of_the_easiest_route_A": [[1.5, 4.19, 0.0], [0.0, 9.08, 0.0], [0.0, 6.04, 1.29], [1.5, 1.36, 1.3], [1.5, 7.98, 1.96], [1.5, 7.98, 23.66], [1.5, 1.36, 24.31], [0.0, 6.04, 24.32], [4.49, 4.19, 0.0], [2.99, 9.08, 0.0], [2.99, 6.04, 1.29], [4.49, 1.36, 1.3], [4.49, 7.98, 1.96], [4.49, 7.98, 23.66], [4.49, 1.36, 24.31], [2.99, 6.04, 24.32], [7.48, 4.19, 0.0], [5.99, 9.08, 0.0], [5.99, 6.04, 1.29], [7.48, 1.36, 1.3], [7.48, 7.98, 1.96], [7.48, 7.98, 23.66], [7.48, 1.36, 24.31], [5.99, 6.04, 24.32], [0.0, 3.26, 2.09], [0.0, 0.39, 3.08], [1.5, 5.18, 3.08], [1.5, 2.36, 4.0], [0.0, 7.09, 4.05], [1.5, 8.96, 4.98], [0.0, 4.24, 4.99], [0.0, 1.41, 5.9], [1.5, 6.16, 5.91], [1.5, 3.3, 6.89], [0.0, 8.05, 6.9], [0.0, 5.22, 7.81], [1.5, 0.5, 7.82], [0.0, 2.37, 8.75], [1.49, 7.1, 8.82], [1.49, 4.29, 9.72], [-0.0, 9.06, 9.73], [-0.03, 6.2, 10.74], [1.51, 1.46, 10.84], [1.51, 8.1, 11.51], [0.02, 3.39, 11.51], [1.52, 5.29, 12.81], [-0.01, 0.38, 12.81], [0.03, 3.4, 14.1], [1.51, 8.11, 14.1], [1.51, 1.47, 14.77], [-0.02, 6.21, 14.87], [0.0, 9.07, 15.88], [1.5, 4.29, 15.9], [1.49, 7.1, 16.8], [0.01, 2.37, 16.86], [1.5, 0.5, 17.79], [0.0, 5.22, 17.8], [0.0, 8.06, 18.71], [1.5, 3.31, 18.73], [1.5, 6.16, 19.7], [0.0, 1.41, 19.71], [0.0, 4.24, 20.62], [1.5, 8.96, 20.63], [-0.0, 7.09, 21.56], [1.5, 2.36, 21.62], [1.5, 5.18, 22.53], [0.0, 0.39, 22.53], [-0.0, 3.26, 23.52], [3.0, 3.26, 2.1], [2.99, 0.39, 3.08], [4.49, 5.18, 3.09], [4.49, 2.36, 4.0], [2.99, 7.09, 4.05], [4.49, 8.96, 4.98], [2.99, 4.24, 4.99], [2.99, 1.41, 5.9], [4.49, 6.16, 5.92], [4.49, 3.31, 6.89], [2.99, 8.05, 6.9], [2.99, 5.22, 7.81], [4.49, 0.5, 7.82], [2.99, 2.37, 8.76], [4.48, 7.11, 8.8], [4.48, 4.27, 9.72], [3.0, 9.06, 9.73], [2.99, 6.19, 10.7], [4.5, 1.49, 10.83], [4.5, 8.12, 11.55], [2.99, 3.41, 11.52], [4.47, 5.26, 12.81], [3.02, 0.4, 12.81], [2.99, 3.42, 14.1], [4.5, 8.12, 14.07], [4.5, 1.49, 14.78], [3.0, 6.2, 14.92], [3.0, 9.07, 15.89], [4.48, 4.27, 15.9], [4.48, 7.12, 16.81], [2.99, 2.37, 16.86], [4.49, 0.51, 17.79], [2.99, 5.22, 17.81], [2.99, 8.06, 18.71], [4.49, 3.31, 18.72], [4.49, 6.16, 19.69], [2.99, 1.41, 19.71], [2.99, 4.24, 20.62], [4.49, 8.96, 20.63], [2.99, 7.09, 21.56], [4.49, 2.36, 21.61], [4.49, 5.18, 22.53], [2.99, 0.39, 22.53], [3.0, 3.26, 23.52], [5.99, 3.26, 2.1], [5.99, 0.4, 3.08], [7.48, 5.18, 3.09], [7.48, 2.36, 4.0], [5.99, 7.09, 4.05], [7.48, 8.96, 4.98], [5.99, 4.25, 5.01], [5.99, 1.41, 5.9], [7.48, 6.16, 5.92], [7.49, 3.3, 6.89], [5.99, 8.06, 6.9], [5.99, 5.23, 7.84], [7.48, 0.5, 7.82], [5.99, 2.37, 8.75], [7.49, 7.11, 8.81], [7.5, 4.28, 9.72], [5.98, 9.05, 9.72], [5.96, 6.18, 10.65], [7.48, 1.49, 10.82], [7.46, 8.13, 11.52], [5.99, 3.43, 11.5], [7.58, 5.16, 12.81], [6.01, 0.7, 12.81], [5.99, 3.44, 14.11], [7.46, 8.13, 14.09], [7.49, 1.49, 14.79], [5.97, 6.18, 14.96], [5.98, 9.05, 15.89], [7.5, 4.28, 15.89], [7.49, 7.11, 16.8], [5.99, 2.37, 16.86], [7.49, 0.51, 17.79], [5.99, 5.23, 17.78], [5.99, 8.06, 18.72], [7.49, 3.31, 18.72], [7.49, 6.16, 19.69], [5.99, 1.41, 19.71], [5.99, 4.25, 20.6], [7.48, 8.96, 20.63], [5.99, 7.09, 21.56], [7.48, 2.36, 21.61], [7.48, 5.18, 22.53], [5.99, 0.4, 22.53], [5.99, 3.26, 23.51], [5.69, 6.98, 12.81]]}, "run_times": ["search for forms and paths on the learned potential PET-MAD (157 atoms): 1,580 s on 16 vCPUs (AMD EPYC).", "r²SCAN relaxations of forms, paths and saddles in the DFT code, 35 runs (129 to 157 atoms): 107 to 6,725 s each on 8 vCPUs (AMD EPYC, Intel Xeon).", "search for forms and paths on the learned potential PET-MAD, 13 runs (129 to 157 atoms): 2 to 1,736 s each on 8 vCPUs (AMD EPYC, Intel Xeon).", "r²SCAN single point, with a search for lower electronic states, in the DFT code, 19 runs (129 to 433 atoms): 41 to 104 s each on one H100.", "PBEsol stresses of the perfect crystal, for its lattice, in the DFT code (2 atoms): 8 s on 16 vCPUs (AMD EPYC).", "PBEsol single point, with a search for lower electronic states, in the DFT code, 4 runs (156 to 157 atoms): 398 to 565 s each on 16 vCPUs (AMD EPYC, Intel Xeon).", "RPBE stresses of the perfect crystal, for its lattice, in the DFT code (2 atoms): 8 s on 16 vCPUs (AMD EPYC).", "RPBE single point, with a search for lower electronic states, in the DFT code, 4 runs (156 to 157 atoms): 319 to 601 s each on 16 vCPUs (AMD EPYC, Intel Xeon).", "r²SCAN single point, with a search for lower electronic states, in the DFT code, 2 runs (128 to 156 atoms): 322 to 903 s each on 16 vCPUs (AMD EPYC).", "PBEsol single point, with a search for lower electronic states, in the DFT code, 2 runs (129 atoms): 26 to 33 s each on one H100.", "RPBE single point, with a search for lower electronic states, in the DFT code, 2 runs (129 atoms): 22 s each on one H100.", "PBEsol single point, with a search for lower electronic states, in the DFT code (128 atoms): 20 s on one H200.", "RPBE single point, with a search for lower electronic states, in the DFT code (128 atoms): 28 s on one H200.", "r²SCAN relaxation (129 atoms): 126 s on 8 vCPUs (AMD EPYC).", "r²SCAN relaxation (433 atoms): 57 s on one H100."]}